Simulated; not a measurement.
{"property": "the binding of an adsorbed atom to a step, and its effect on the step's energy", "crystal": "hcp Ru", "terrace": "(0001)", "step": "the B step (close-packed, with a triangular microfacet)", "guest": "Cl", "series": ["Adsorbed atoms at the B step (close-packed, with a triangular microfacet) on Ru(0001), by the guest", "Cl adsorbed at steps, by the surface and its step"], "method": "Plane-wave PAW DFT in VASP 6.6.1, in r²SCAN+rVV10, PBEsol and RPBE, with the datasets Cl and Ru (made for PBE), a cutoff of 400 eV and 0.3 eV of first-order Methfessel–Paxton smearing, from which the energies are extrapolated to none. In rVV10, b is 11.95. PBEsol relaxed the atoms, keeping their symmetry, until no force passed 0.018 eV/Å, with rough real-space projectors and 5 k-points in the whole zone. Each method's energy is a single point on that structure, stretched to the method's own bulk lattice, on 9 k-points in PBEsol and as dense a mesh in the others. The runs have no spin. There is no spin–orbit, zero-point or thermal term. No reconstruction was tried, though some real faces and edges have one. The slab is a (01-19) vicinal face of 138 atoms, about 5 layers thick with its lowest 69 atoms held, whose terraces are 10.5 Å wide on average, between A and B steps in turn. It has one guest in each 8.1 Å along the steps. All sites share that cell and k-mesh, and the single points have a dipole correction.", "definitions": "The guest was relaxed from 4 hollow, bridge and top sites in the terrace's middle, and from 7 at the step: the hollows beside its edge or its foot, which is the lower terrace's first bare row, and the edge's bridges and tops. Of those starts, 4 were stopped after at most 15 steps, while still moving and over 0.5 eV above the lowest at the same place. Starts that ended alike are listed once, and one that slid to a repeat of a terrace's site nearer to a step is left out, though it can lie lower. Up to three sites at each place, within 0.15 eV of its lowest, then had each method's single point. No vibrations were calculated, so some sites may be saddles. Sites under the surface, at kinks or in place of a host's atom weren't tried, and may lie lower. The binding is the lowest energy in the terrace's middle less the lowest at the step, so a positive one means that the guest gathers at steps. The ratio of occupancies is the Boltzmann factor of that alone, for dilute guests in equilibrium. The change in the step's energy is for moving one guest from the terraces to each 8.1 Å of step. Distances are PBEsol's, with the edge and the terrace's plane taken at the unrelaxed sites, and neighbours' coordinates are along the step, across it towards the lower terrace, and up from the terrace. A change in the work function is from the clean slab's, is converged only to about 0.04 eV, and is left out where a run's density hadn't settled enough for that.", "known_errors": "This method missed our check against 30 observations of whether a guest gathers at steps, which asked it to beat always guessing steps. The sign of r²SCAN+rVV10's binding was right in 27 of the 29 that it was run on, and PBEsol's and RPBE's in 28 of 30, exactly as many as by that guess. Every wrong sign was that of a binding within about 0.06 eV of zero, and r²SCAN+rVV10's for Fe in Pt compared unlike magnetic states. The test is weak: only two of the observed guests stay on terraces, several were seen as rows and not as single atoms, and it doesn't test the binding's size. Those counts are for our usual k-mesh. On a denser one, r²SCAN+rVV10's binding of S on Cu(100) goes from just under zero to 0.02 eV, which makes that sign wrong too. The cell's size is the largest numerical error that we found. In PBEsol tests of guests on Cu, Mo and Ru, terraces about 1.5 times as wide moved the binding by 0.01 to 0.12 eV, which is 5 to 40% of those over 0.1 eV. From five to seven layers, that of Cu in Mo ranged from 0.30 to 0.35 eV. From five to eight, that of In in Cu fell from 0.13 to 0.09 eV, though on a denser k-mesh only from 0.11 to 0.10. Denser meshes moved four guests' bindings by at most 0.02 eV (17%), but that of S on a thinner slab of Cu(100) from 0.03 to 0.06 eV. For 40 guests on Cu and Ag that we chose for their sensitivity to the mesh, one 1.4 times as dense each way as our usual one moved the bindings by a median of 0.03 eV and by at most 0.05 eV, and those over 0.1 eV by 4 to 30%. On Al, a mesh 1.7 times as dense each way as our usual one moved them by up to 0.05 eV, which took that of Ag from 0.25 to 0.20 eV (20%). Relaxing in each method moved those of In and O on Cu, which have no spin, by under 0.01 eV (5%). In r²SCAN+rVV10 it lowered that of Mo in Cu, whose moment differs between methods, by 0.03 eV (19%). Randomly moved starts found no lower site in four cases.", "binding_to_the_step_eV": {"r²SCAN+rVV10": 0.23, "PBEsol": 0.24, "RPBE": 0.24}, "agreement": "The methods agree on its sign, and their range is 7% of their mean.", "lowest_at_the_step": {"r²SCAN+rVV10": "site 3", "PBEsol": "site 3", "RPBE": "site 3"}, "check_of_the_k_mesh": "On the relaxations' mesh, which is about 1.5 times as coarse each way, PBEsol's binding changes by +10 meV (4%), and its energies relative to the terrace by up to 10 meV. The values' own mesh usually errs by much less.", "log10_of_the_ratio_of_the_best_step_site's_occupancy_to_the_best_terrace_site's": {"25 °C": {"r²SCAN+rVV10": 3.8, "PBEsol": 4.1, "RPBE": 4.1}, "200 °C": {"r²SCAN+rVV10": 2.4, "PBEsol": 2.6, "RPBE": 2.6}, "400 °C": {"r²SCAN+rVV10": 1.7, "PBEsol": 1.8, "RPBE": 1.8}}, "change_in_the_step's_energy_at_this_coverage_meV_per_ang": {"r²SCAN+rVV10": -28, "PBEsol": -30, "RPBE": -30}, "clean_A_and_B_steps_mean_energy_from_thicker_slabs_meV_per_ang": {"r²SCAN+rVV10": 229, "PBEsol": 230, "RPBE": 187}, "sites": [{"site": 1, "place": "on the terrace, in an fcc hollow", "nearest_atoms": "3 Ru of the terrace at 2.43 to 2.45 Å", "above_the_terrace's_plane_ang": 1.83, "energy_relative_to_the_lowest_on_the_terrace_eV": {"r²SCAN+rVV10": 0.0, "PBEsol": 0.0, "RPBE": 0.0}, "neighbours_from_the_guest_ang": ["Ru -1.35 0.75 -1.88", "Ru 1.35 0.75 -1.88", "Ru 0.00 -1.57 -1.88"]}, {"site": 2, "place": "on the terrace, in an hcp hollow", "nearest_atoms": "3 Ru of the terrace at 2.42 to 2.45 Å", "above_the_terrace's_plane_ang": 1.82, "energy_relative_to_the_lowest_on_the_terrace_eV": {"r²SCAN+rVV10": 0.08, "PBEsol": 0.09, "RPBE": 0.09}}, {"site": 3, "place": "at the step, in an fcc hollow", "nearest_atoms": "2 Ru of the edge at 2.43 Å and 1 Ru of the terrace at 2.45 Å", "beyond_the_edge_ang": -0.72, "above_the_edge_ang": 1.78, "energy_relative_to_the_lowest_on_the_terrace_eV": {"r²SCAN+rVV10": -0.23, "PBEsol": -0.24, "RPBE": -0.24}, "neighbours_from_the_guest_ang": ["Ru -1.35 0.65 -1.91", "Ru 1.35 0.65 -1.91", "Ru 0.00 -1.61 -1.85"]}, {"site": 4, "place": "at the step", "nearest_atoms": "2 Ru of the edge at 2.36 Å", "beyond_the_edge_ang": 0.41, "above_the_edge_ang": 1.77, "energy_above_this_place's_lowest_in_the_relaxations_eV": {"PBEsol": 0.16}}, {"site": 5, "place": "at the step, in an hcp hollow", "nearest_atoms": "1 Ru of the edge at 2.42 Å and 2 Ru of the terrace at 2.47 Å", "beyond_the_edge_ang": -1.49, "above_the_edge_ang": 1.82, "energy_above_this_place's_lowest_in_the_relaxations_eV": {"PBEsol": 0.35}}, {"site": 6, "place": "at the step", "nearest_atoms": "1 Ru of the edge at 2.41 Å and 1 Ru of the terrace at 2.45 Å", "beyond_the_edge_ang": 2.34, "above_the_edge_ang": 0.23, "energy_above_this_place's_lowest_in_the_relaxations_eV": {"PBEsol": 0.63}}], "clean_slab_in_PBEsol": {"work_function_eV": 4.86, "atom_of_the_terrace": {"neighbours_within_3.1_ang": 9, "filled_d_states'_centre_relative_to_the_Fermi_level_eV": -2.71}, "atom_of_the_foot": {"neighbours_within_3.1_ang": 11, "filled_d_states'_centre_relative_to_the_Fermi_level_eV": -3.09}, "atom_of_the_edge": {"neighbours_within_3.1_ang": 7, "filled_d_states'_centre_relative_to_the_Fermi_level_eV": -2.6}}, "bulk_lattices_ang": {"r²SCAN+rVV10": {"a": 2.701, "c": 4.253}, "PBEsol": {"a": 2.687, "c": 4.235}, "RPBE": {"a": 2.728, "c": 4.299}}, "doubts": ["Some of these results are doubtful; see the notes after them."], "notes_on_the_results": {"doubts": ["The single points leave forces of up to 0.40 eV/Å in RPBE, so relaxing further in that method would change the energy more than usual."]}, "run_times": ["r²SCAN+rVV10 fit of a bulk lattice, in VASP (2 atoms): 517 s on 16 vCPUs (AMD EPYC).", "PBEsol fit of a bulk lattice, in VASP (2 atoms): 189 s on 16 vCPUs (AMD EPYC).", "RPBE fit of a bulk lattice, in VASP (2 atoms): 158 s on 16 vCPUs (AMD EPYC).", "PBEsol relaxation of a slab, in VASP, 15 runs (46 to 139 atoms): 730 to 4,961 s each on 32 vCPUs (AMD EPYC, Intel Xeon).", "PBEsol relaxation of a slab, in VASP, which ended unfinished, 12 runs (139 atoms): 3,731 to 7,481 s each on 32 vCPUs (AMD EPYC, Intel Xeon).", "PBEsol single point of a slab, in VASP, 6 runs (138 to 139 atoms): 1,952 to 4,052 s each on 32 vCPUs (AMD EPYC, Intel Xeon).", "r²SCAN+rVV10 single point of a slab, in VASP, 4 runs (139 atoms): 3,294 to 5,242 s each on 32 vCPUs (AMD EPYC).", "RPBE single point of a slab, in VASP, 4 runs (139 atoms): 2,156 to 2,829 s each on 32 vCPUs (AMD EPYC, Intel Xeon)."]}